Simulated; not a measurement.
{"reaction": "SiH2ClNH2 + NH3 → SiH2(NH2)2 + HCl", "what": "Protolysis in the gas: the NH2 of NH3 takes the place of Cl on Si, and that leaves with its H.", "about": "One reaction of two uncharged molecules in the gas. The first is a precursor for atomic layer or chemical vapour deposition, a fragment of one or the product of its earlier exchanges, and the other a co-reactant, etchant, by-product or radical that it may meet. Such reactions run where doses overlap, and are only analogues of those on a surface. The reaction was listed by rule, so the same pair may react faster in another way, and its molecules may never have been made. Each is taken as a monomer, though some, such as BH3 and many of Al's, dimerise. Formulas show which atoms are joined, and no multiple bonds.", "method": {"program": "PySCF 2.15.1, in Gaussian basis sets with density fitting. Elements beyond Kr have scalar-relativistic core potentials, and lighter ones no relativity.", "search": "The learned potential OrbMol-v2 searched each molecule's shapes, conformers and spins. It sought the path from random guesses with the bonds half made, and by drawing the free molecules together, and followed each saddle down on both sides. Isomers of one complex are taken to interconvert freely.", "structures": "The lowest few forms of each molecule and the lowest path's saddles were relaxed in ωB97X-D3(BJ), in def2-TZVP with def2-SVP on C and H. So were that path's intermediates, and the reactants' complex and the deepest one where the potential binds them by over 34 kJ/mol, in one whole spin. That functional also gave the harmonic vibrations (by finite differences), the dipoles, the Mayer bond orders and the Hirshfeld charges, whose free atoms are spherical, spin-restricted Hartree–Fock ones.", "energies": "Single points on those structures in def2-TZVPD, with no counterpoise correction. ωB97M-V is the main method, and each molecule has the spin that is lowest in it. Open shells are unrestricted, and so is a singlet saddle, pair's complex or molecule with a partly filled d shell, where ωB97X-D3(BJ) finds that lower. Those states were tested for stability only in that functional, from which the others start. The d⁰ molecules of Cr, Ru and Os were tested too, unless a doubt says otherwise, but are taken as open shells only where all four functionals prefer that by 8 kJ/mol or more, since exact exchange favours it. Other singlet molecules are restricted and untested. r²SCAN has no exact exchange, and usually puts barriers too low. Spin–orbit coupling is left out, but for the levels of free O, OH and halogen atoms, which are from separate first-order PBE0 runs in our DFT code.", "CCSD(T)": "On restricted Hartree–Fock orbitals with a frozen core, in def2-TZVPP, plus MP2's change on going to def2-QZVPP. It isn't extrapolated to a complete basis. Transition metals' outer s and p shells, and the d shells of Ga to Br and In to I, are correlated in these valence bases with no counterpoise correction, which overbinds their saddles and complexes (by up to 26 kJ/mol, or 39%, in a few tests in MP2).", "thermal_terms": "Ideal gases at 1 bar, of rigid rotors with unscaled harmonic vibrations, each in one conformer. The entropy of modes under about 100 cm⁻¹ is damped by Grimme's formula. All the methods share these terms.", "rates": "Transition-state theory from the free reactants over each saddle, with Eckart's tunnelling. That is in series with their meeting, as hard spheres 5 Å across, and with the products' parting, by detailed balance with such a meeting (or for a single product, with its falling apart at kT/h). They're forward rates, in the limit of high pressure, with any complex in a steady state. An error of 10 kJ/mol changes one eightfold at 300 °C. The shared entropies' error can be tenfold too, and isn't in the spread."}, "known_errors": ["Against measurements on small molecules, ωB97M-V missed three of our five marks. Its reaction enthalpies are off by 7 kJ/mol on average (8%) in 27 cases with no transition metal, which passed, and by 20 (24%) in 14 with one, which missed. Its 16 rates of abstraction are off threefold on average, which passed. Its 12 other rates are off twentyfold, and their changes between like cases by 106%, which missed. The worst are its only two of transition metals: Ti(NMe2)4 with NH3 is ten million times too slow, for no known reason, and Fe(CO)4 with H2, which changes spin, 20,000 times too fast. Its 20 activation energies are off by 7 kJ/mol (42%), which missed. In that order CCSD(T), which lacks that Ti case, is off by 6%, 16%, elevenfold, eightfold and 21%. Four more cases have no calculated rate. Nearly all the rates are of silanes and germanes, and none is of Mo, W, Ru, Rh or Ir, nor of an exchange between centres, a silylation, an addition to an oxo or a transfer of O.", "In 47 random cases with a rate, most of them small, a separate search from other random starts gave one over ten times higher in 1 (2%), by 300,000 times, and over ten times lower in 2.", "DFT refines only the potential's lowest saddle for a stage, unless that fails. "], "molecules": {"SiH2ClNH2": {"spin": "singlet", "reacting_bonds": ["Si–Cl 2.07 Å, order 1.10"], "charges_e": ["Si +0.38"], "dipole_D": 2.0, "symmetry_number": 1}, "NH3": {"spin": "singlet", "reacting_bonds": ["H–N 1.01 Å, order 1.00"], "dipole_D": 1.7, "symmetry_number": 3}, "SiH2(NH2)2": {"spin": "singlet", "reacting_bonds": ["Si–N 1.71 Å, order 1.17"], "charges_e": ["Si +0.39"], "dipole_D": 0.73, "symmetry_number": 2}, "HCl": {"spin": "singlet", "reacting_bonds": ["H–Cl 1.28 Å, order 0.99"], "dipole_D": 1.26, "symmetry_number": 1}}, "reaction_enthalpy_at_298_K_kJ_mol": {"ωB97M-V": 43.2, "PW6B95-D3(BJ)": 45.9, "PBE0-D3(BJ)": 46.8, "r²SCAN-D4": 45.9, "CCSD(T)": 41.6, "range": "5.2 kJ/mol, 12% of their mean size", "signs": "agree"}, "of_which_zero_point_kJ_mol": -8.8, "reaction_entropy_at_298_K_J_mol_K": -3.6, "ωB97M-V_reaction_free_energy_at_1_bar_kJ_mol": {"100 °C": 44.5, "200 °C": 44.6, "300 °C": 44.5, "400 °C": 44.2}, "paths": [{"whole_spin": "singlet", "tries": 264, "path": "The lowest found. A lower one may exist.", "stages": [{"saddle_between": "the reactants' complex and the products' complex, by descents in DFT", "imaginary_mode_cm-1": "81i", "enthalpy_over_the_free_reactants_at_298_K_kJ_mol": {"ωB97M-V": 33.1, "PW6B95-D3(BJ)": 34.9, "PBE0-D3(BJ)": 27.0, "r²SCAN-D4": 27.1, "CCSD(T)": 38.9, "range": "11.9 kJ/mol, 37% of their mean size", "signs": "agree"}, "of_which_zero_point_kJ_mol": 9.8, "entropy_at_298_K_J_mol_K": -154.4, "parting": ["Si–Cl 2.95 Å, order 0.25", "H–N 1.08 Å, order 0.77"], "forming": ["Si–N 1.86 Å, order 0.78", "H–Cl 1.88 Å, order 0.31"], "charge_on_the_first_reactants_atoms_e": -0.31, "structure_Å": "N 0.00 0.00 0.00; H -0.29 -0.59 0.76; H 0.71 -0.37 -0.61; Si -0.47 1.61 -0.13; H 0.45 2.75 -0.10; H -1.51 1.80 0.92; Cl 1.12 1.26 -2.58; N -1.48 1.88 -1.68; H -1.84 2.83 -1.78; H -0.69 1.69 -2.39; H -2.24 1.21 -1.78"}]}], "rates": {"°C": [100, 200, 300, 400], "log10_rate_constant_cm3_per_molecule_and_s": {"ωB97M-V": [-19.1, -18.0, -17.2, -16.6], "PW6B95-D3(BJ)": [-19.4, -18.1, -17.3, -16.7], "PBE0-D3(BJ)": [-18.3, -17.3, -16.6, -16.1], "r²SCAN-D4": [-18.3, -17.3, -16.6, -16.1], "CCSD(T)": [-19.9, -18.6, -17.7, -17.0], "range": [1.6, 1.3, 1.1, 0.9]}, "ωB97M-V_log10_chance_per_collision": [-9.9, -8.8, -8.0, -7.5], "ωB97M-V_limited_at_300_°C_by": "a saddle", "ωB97M-V_tunnelling_factor_at_the_highest_saddle": [1.0, 1.0, 1.0, 1.0]}, "run_times": ["search over shapes, conformers and spins, with the learned potential OrbMol-v2, 4 runs (2 to 9 atoms): 10 to 34 s each on 4 vCPUs (AMD EPYC, Intel Xeon).", "ωB97X-D3(BJ) relaxations and vibrations, and single points in four functionals, in PySCF, 4 runs (2 to 9 atoms): 8 to 181 s each on 4 vCPUs (AMD EPYC).", "search for a reaction's path, with the learned potential OrbMol-v2, 2 runs (11 atoms): 194 to 499 s each on 16 vCPUs (AMD EPYC, Intel Xeon).", "ωB97X-D3(BJ) saddle search and vibrations, and single points in four functionals, in PySCF (11 atoms): 374 s on 8 vCPUs (AMD EPYC).", "CCSD(T) in a triple-zeta basis, and MP2 in that and a quadruple-zeta one, in PySCF (11 atoms): 364 s on 8 vCPUs (AMD EPYC).", "CCSD(T) in a triple-zeta basis, and MP2 in that and a quadruple-zeta one, in PySCF, 4 runs (2 to 9 atoms): 4 to 158 s each on 4 vCPUs (AMD EPYC)."]}